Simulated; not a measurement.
{"subject": "Segregation of Sn to the Σ3 (111)[1-10] symmetric tilt boundary of Rh (fcc)", "series": ["Guests at the Σ3 (111)[1-10] symmetric tilt boundary of Rh (fcc), in which the guest changes", "Sn at the grain boundaries of Rh (fcc), in which the boundary changes", "Sn at the Σ3 (111)[1-10] symmetric tilt boundary of fcc metals, in which the host changes"], "method": "Plane-wave PAW r²SCAN, at a cutoff of 450 eV, with no spin–orbit coupling, zero-point energy or entropy. The periodic cell has 144 sites and one guest for every 0.75 nm² of the boundary, 9.3 Å from its images. Its size is fixed, and its second boundary, whose atoms are held, is 13.2 Å away. The learned potential PET-MAD proposed forms at the boundary from 15 starts. r²SCAN relaxed 2 of those forms, mostly the likeliest to be lowest. The perfect crystal, in a cell of 108 sites, was searched likewise. The starts had the guest both on sites and in holes, and an atom that it replaces goes to the perfect crystal. A guest beside a vacancy wasn't tried, and a large one may lie lower there. Relaxations ran to 0.015 eV/Å, looser than the program's default, on 6 k-points with a Gaussian smearing of 0.25 eV. Each energy is a single point on 30 k-points, at a smearing of 0.15 eV, with a search for lower electronic states, extrapolated to no smearing. In those the program solves a few k-points and interpolates to the rest, which isn't its default, and the search's trials take a coarser mesh. The other cells' meshes are about as dense. The other methods are such single points on r²SCAN's lowest structures, scaled to their own volume of Rh: PBEsol (360 eV, lengths × 0.9943) and RPBE (360 eV, lengths × 1.0142). Neighbours are an element's atoms up to 1.25 times as far as its nearest. A segregation energy is a form's energy less that of the guest's lowest form in the perfect crystal, so a negative one means that the boundary binds it. Whether the guest would dissolve or precipitate isn't tested.", "known_errors": "In our tests on 14 cases in metals, twice the area moved the lowest segregation energy by 0.04 eV on average (6% of the mean size, and at most 0.20 eV), and the change in the work of separation by 0.05 eV on average (5% of the mean size, and at most 0.39 eV). Harder searches on other potentials found a form over 0.05 eV lower, in the bulk or at the boundary, in none of 40 random cases, and on the faces in 1 of 40.", "lab_check": "This sort missed its lab check, of segregation energies in metals. Differences between guests' enthalpies in one metal were off by 0.43 eV, or 139% of their measured size. The median of three of our higher-energy boundaries stood for a polycrystal. Ours is the lowest site's energy at 0 K, while a measurement is made hot, and averages over many sites.", "clean_boundary": {"method": "r²SCAN", "crystal": "fcc", "sigma": 3, "disorientation_deg": 60.0, "energy_J_m2": 0.133, "excess_volume_A": 0.0, "work_of_separation_J_m2": 4.39, "roomiest_hole_radius_A": 1.9, "roomiest_hole_radius_in_the_bulk_A": 1.9, "repeat_in_coincidence_cells": 1, "found_by": "A search of 3,485 trials on interatomic potentials, ranked by the learned PET-MAD, varied the grains' slide, the boundary's number of atoms and its repeat, at the crystal's composition. r²SCAN relaxed the lowest candidates, and this is the lowest of those that ended soundly, or the simplest that ties with it."}, "in_the_perfect_crystal": [{"form": "in place of Rh", "r²SCAN": {"site_without_the_guest": {"neighbours": "12 Rh at a mean 2.69 Å", "Voronoi_volume_A3": 13.7}, "guest_to_neighbours_A": {"Rh": [2.73, 2.73, 2.73, 2.73, 2.73, 2.73, 2.73, 2.73, 2.73, 2.73, 2.73, 2.73]}, "guest_Voronoi_volume_A3": 14.4, "largest_move_of_the_host_A": 0.04, "guest_Bader_charge_e": 0.91}}], "at_the_boundary": [{"form": "in place of Rh, 2.2 Å from the plane", "such_places_per_nm2": 31.98, "r²SCAN": {"site_without_the_guest": {"neighbours": "12 Rh at a mean 2.69 Å", "Voronoi_volume_A3": 13.7}, "guest_to_neighbours_A": {"Rh": [2.72, 2.72, 2.72, 2.72, 2.72, 2.72, 2.73, 2.73, 2.74, 2.74, 2.74, 2.74]}, "guest_Voronoi_volume_A3": 14.4, "largest_move_of_the_host_A": 0.06, "guest_Bader_charge_e": 0.92, "segregation_energy_eV": -0.04}}, {"form": "in place of Rh, on the plane", "such_places_per_nm2": 15.99, "r²SCAN": {"site_without_the_guest": {"neighbours": "12 Rh at a mean 2.69 Å", "Voronoi_volume_A3": 13.8}, "guest_to_neighbours_A": {"Rh": [2.72, 2.72, 2.73, 2.73, 2.73, 2.73, 2.73, 2.73, 2.73, 2.73, 2.73, 2.74]}, "guest_Voronoi_volume_A3": 14.4, "largest_move_of_the_host_A": 0.04, "guest_Bader_charge_e": 0.89, "segregation_energy_eV": -0.02}}], "lowest_form": {"segregation_energy_eV": {"r²SCAN": -0.04, "PBEsol": -0.04, "RPBE": -0.03}, "agreement": "In r²SCAN, PBEsol and RPBE the value is within 0.05 eV of zero."}, "cohesion": {"method": "The cell is parted at the weakest cut that was found for the clean boundary (others may be as weak) by 13 Å of vacuum, with a dipole correction, and relaxed. The change in the work of separation is the guest's energy on the faces less that in its lowest form at the boundary (Rice and Wang's measure), so a positive one strengthens it and a negative one embrittles it. This is ideal brittle parting, with no plasticity, and it matters only as far as the guest gathers there. r²SCAN relaxed 1 of the potential's forms on the faces.", "lab_check": "This sort passed its lab check, of the sign of a guest's effect on cohesion in metals. Most of those measurements are loose, and the size of the change is unchecked.", "doubts": ["Some of these results are doubtful; see the notes after them."], "with_the_guest_in_its_lowest_form_on_or_just_under_either_face": {"form": "in place of Rh, 0.4 Å beyond the outermost plane of a face", "r²SCAN": {"site_without_the_guest": {"neighbours": "9 Rh at a mean 2.68 Å"}, "guest_off_that_site_A": 0.36, "guest_to_neighbours_A": {"Rh": [2.75, 2.75, 2.75, 2.75, 2.75, 2.75, 2.94, 2.94, 2.94]}, "largest_move_of_the_host_A": 0.04, "guest_Bader_charge_e": 0.62, "change_in_work_function_eV": -0.1, "segregation_energy_eV": -1.34}, "change_in_work_of_separation_eV_per_guest": {"r²SCAN": -1.3, "PBEsol": -1.41, "RPBE": -1.18}, "at_this_coverage": {"r²SCAN": {"J_m2": -0.28, "percent_of_the_clean_work": -6.3}}, "agreement": "The methods agree on the sign. In r²SCAN, PBEsol and RPBE it lowers the work of separation of the boundary. They span 0.23 eV, or 16% of the largest."}, "with_the_guest_left_where_that_cut_finds_it": "the same form", "notes_on_the_results": {"doubts": ["In r²SCAN, on the faces, the cell without the guest is magnetic, which may be an artefact."]}}, "structure": {"about": "The lowest form at the boundary, relaxed in r²SCAN, in Å, from the guest outwards. The boundary is normal to z.", "cell": [[8.062, 4.655, 0.0], [-8.062, 4.655, 0.0], [0.0, 0.0, 26.337]], "atoms": "Sn 0.00 0.00 0.00; Rh -1.36 -2.36 -0.01; Rh -2.72 0.00 -0.01; Rh 1.36 -2.36 -0.01; Rh 1.36 2.36 -0.01; Rh 2.72 0.00 -0.01; Rh -1.36 2.36 -0.01; Rh 1.37 -0.79 2.23; Rh 0.00 1.58 2.23; Rh -1.37 -0.79 2.23; Rh -1.36 0.79 -2.24; Rh 0.00 -1.58 -2.24; Rh 1.37 0.79 -2.24; Rh 2.69 1.55 2.20; Rh 0.00 -3.10 2.20; Rh -2.69 1.55 2.20; Rh -2.68 -1.55 -2.20; Rh 0.00 3.10 -2.20; Rh 2.69 -1.55 -2.20; Rh 0.00 0.00 4.39; Rh 0.00 -4.65 -0.01; Rh 4.03 2.33 -0.01; Rh -4.03 2.33 -0.01; Rh 4.03 -0.78 2.20; Rh -4.04 -0.78 2.20; Rh -4.04 0.78 -2.21; Rh 4.04 0.78 -2.21; Rh 0.00 1.55 -4.41; Rh -1.34 -0.78 -4.41; Rh 1.34 -0.78 -4.41; Rh -1.35 2.33 4.41; Rh -1.34 -2.33 4.41; Rh 1.34 -2.33 4.41; Rh -2.69 0.00 4.41; Rh 2.69 0.00 4.40; Rh 1.35 2.33 4.41; Rh -5.37 0.00 -0.01; Rh 5.37 0.00 -0.01; Rh -2.70 1.56 -4.42; Rh 0.00 -3.12 -4.42; Rh 2.70 1.56 -4.42; Rh 5.37 1.55 2.20; Rh -5.37 -1.55 -2.21; Rh -5.37 1.55 2.20; Rh 5.37 -1.55 -2.21; Rh -1.34 3.87 -4.40; Rh -4.03 -0.77 -4.40; Rh -2.68 -3.10 -4.40; Rh 2.68 -3.10 -4.40; Rh 1.35 3.87 -4.40; Rh 4.03 -0.77 -4.40; Rh -4.03 -2.33 4.40; Rh 4.03 -2.33 4.40; Rh 0.00 0.00 -6.60; Rh 1.34 0.78 6.59; Rh -1.34 0.78 6.59; Rh 0.00 -1.55 6.59; Rh -5.37 0.00 4.40; Rh 5.38 0.00 4.40; Rh 6.72 -0.77 2.20; Rh -6.72 -0.77 2.20; Rh -6.72 0.77 -2.21; Rh 6.72 0.77 -2.21; Rh -2.69 0.00 -6.60; Rh -1.34 2.33 -6.60; Rh -1.34 -2.33 -6.60; Rh 1.34 2.33 -6.60; Rh 1.35 -2.33 -6.60; Rh 2.69 0.00 -6.60; Rh -2.69 -1.55 6.59; Rh 0.00 3.10 6.59; Rh 2.69 -1.55 6.59; Rh -4.03 0.78 6.59; Rh -1.34 -3.88 6.59; Rh 4.03 0.78 6.59; Rh -4.03 2.33 -6.60; Rh 0.00 -4.65 -6.60; Rh 4.03 2.33 -6.60; Rh -5.37 0.00 -6.60; Rh 5.38 0.00 -6.60; Rh -5.37 -1.55 6.59; Rh 5.38 -1.55 6.59; Rh -1.34 -0.78 8.78; Rh 0.00 1.55 8.78; Rh 1.35 -0.78 8.78; Rh -1.34 0.78 -8.79; Rh 0.00 -1.55 -8.79; Rh 1.35 0.78 -8.79; Rh -8.06 0.00 4.40; Rh -2.69 1.55 8.78; Rh 0.00 -3.10 8.78; Rh 2.69 1.55 8.78; Rh -2.69 -1.55 -8.78; Rh 0.00 3.10 -8.78; Rh 2.69 -1.55 -8.78; Rh -6.72 0.78 6.59; Rh -4.03 -0.78 8.78; Rh -2.69 -3.10 8.78; Rh -1.34 3.88 8.78; Rh 4.03 -0.78 8.78; Rh -4.03 0.78 -8.79; Rh -2.69 3.10 -8.79; Rh -1.34 -3.88 -8.79; Rh 4.03 0.78 -8.79; Rh -5.37 1.55 8.78; Rh -5.37 -1.55 -8.79; Rh 0.00 0.00 10.97; Rh -6.72 -0.78 8.78; Rh -6.72 0.77 -8.79; Rh -1.34 -0.78 -10.98; Rh 0.00 1.55 -10.98; Rh 1.35 -0.78 -10.98; Rh -2.68 0.00 10.97; Rh -1.34 -2.33 10.97; Rh -1.34 2.33 10.97; Rh 1.35 2.33 10.97; Rh 1.35 -2.33 10.97; Rh 2.69 0.00 10.97; Rh -2.68 1.55 -10.98; Rh 0.00 -3.10 -10.98; Rh 2.69 1.55 -10.98; Rh -4.03 -0.78 -10.98; Rh -2.68 -3.10 -10.98; Rh -1.34 3.88 -10.98; Rh 4.03 -0.78 -10.98; Rh -4.03 -2.33 10.97; Rh -4.03 2.33 10.97; Rh -5.37 0.00 10.97; Rh 5.38 0.00 10.97; Rh -5.37 1.55 -10.98; Rh -6.72 -0.78 -10.98; Rh 1.35 0.78 13.16; Rh -1.34 0.78 13.16; Rh 0.00 -1.55 13.16; Rh 0.00 3.10 13.16; Rh -2.69 -1.55 13.16; Rh 2.69 -1.55 13.16; Rh -8.06 0.00 10.97; Rh -2.69 3.10 13.16; Rh -4.03 0.78 13.16; Rh -1.34 -3.88 13.16; Rh 4.03 0.78 13.16; Rh -5.37 -1.55 13.16; Rh -6.72 0.78 13.16"}, "run_times": ["relaxations with the learned potential PET-MAD, which propose the guest's sites, 3 runs (108 to 144 atoms): 102 to 205 s each on 16 vCPUs (AMD EPYC, Intel Xeon).", "r²SCAN relaxation, 8 runs (108 to 144 atoms): 100 to 663 s each on 8 vCPUs (AMD EPYC, Intel Xeon).", "r²SCAN single point, with a search for lower electronic states, in the DFT code, 3 runs (108 to 144 atoms): 31 to 108 s each on one H200.", "PBEsol stresses of the perfect crystal, for its lattice, in the DFT code (1 atoms): 6 s on 16 vCPUs (AMD EPYC).", "PBEsol single point, with a search for lower electronic states, in the DFT code, 2 runs (108 atoms): 144 to 252 s each on 8 vCPUs (AMD EPYC).", "RPBE stresses of the perfect crystal, for its lattice, in the DFT code (1 atoms): 5 s on 16 vCPUs (AMD EPYC).", "RPBE single point, with a search for lower electronic states, in the DFT code, 2 runs (108 atoms): 247 to 410 s each on 8 vCPUs (AMD EPYC).", "r²SCAN single point, with a search for lower electronic states, in the DFT code, 2 runs (144 atoms): 61 to 172 s each on one H100.", "r²SCAN single point, with a search for lower electronic states, in the DFT code, 2 runs (144 atoms): 1,027 to 1,137 s each on 16 vCPUs (AMD EPYC).", "PBEsol single point, with a search for lower electronic states, in the DFT code (144 atoms): 969 s on 16 vCPUs (Intel Xeon).", "PBEsol single point, with a search for lower electronic states, in the DFT code, 2 runs (144 atoms): 31 to 54 s each on one H200.", "RPBE single point, with a search for lower electronic states, in the DFT code (144 atoms): 1,942 s on 16 vCPUs (Intel Xeon).", "RPBE single point, with a search for lower electronic states, in the DFT code, 2 runs (144 atoms): 31 to 49 s each on one H200.", "r²SCAN relaxation, 3 runs (144 atoms): 736 to 3,286 s each on 16 vCPUs (AMD EPYC, Intel Xeon, Intel Xeon Platinum 8488C).", "PBEsol single point, with a search for lower electronic states, in the DFT code (144 atoms): 34 s on one H100.", "RPBE single point, with a search for lower electronic states, in the DFT code (144 atoms): 40 s on one H100."]}